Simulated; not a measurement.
{"series": "Ordered monolayers: R = phenyl; bare W(110); 4.72 molecules per nm²", "what_changes": "the head", "about": "These values are gathered from the members' own records, and the series may have further members that aren't given here. A pair of members is compared in the methods that have both. The methods disagree on it if two put it in opposite orders, each by more than any stated margin, and it's otherwise too close to tell if one is within that margin. Signs are counted likewise. A percentage is null where the mean size is within the margin. Agreement between methods doesn't show that they're right.", "quantities": [{"quantity": "the energy of the equation, per molecule, in eV", "methods_and_checks": ["Plane-wave PAW DFT in VASP 6.6.1, at 0 K with no vibrations. rev-vdW-DF2 relaxed the structures, and r²SCAN+rVV10, optB88-vdW and BEEF-vdW are single points on those. These calculations missed our marks against measured monolayers, as their changes of work function are off by 69 to 87%, mostly too negative, and their energies are unchecked. A second, harder search of 55 random layers found a packing over 0.1 eV lower for 3 of them, by up to 0.3 eV (16%). It moved their changes of work function, which depend strongly on the packing, by about 0.14 eV (12%) on average, and by up to 1.6 eV."], "members": [{"member": "R–COOH → RCOO* + ½ H₂", "rev-vdW-DF2": -2.53, "r²SCAN+rVV10": -2.69, "optB88-vdW": -2.75, "BEEF-vdW": -2.11}, {"member": "R–C≡CH → RCC* + ½ H₂", "rev-vdW-DF2": -3.96, "r²SCAN+rVV10": -4.3, "optB88-vdW": -3.88, "BEEF-vdW": -3.41}, {"member": "R–NH₂ → RNH₂*", "note": "Not every molecule has a bond to the face, going by distances. A ring has leant over, and binds the metal through its own carbons, so its values are unlike an upright layer's, which in BEEF-vdW is often the lower.", "rev-vdW-DF2": -1.82, "r²SCAN+rVV10": -2.01, "optB88-vdW": -1.75, "BEEF-vdW": -1.19}, {"member": "R–OH → RO* + ½ H₂", "note": "A ring has leant over, and binds the metal through its own carbons, so its values are unlike an upright layer's, which in BEEF-vdW is often the lower.", "rev-vdW-DF2": -2.1, "r²SCAN+rVV10": -2.29, "optB88-vdW": -2.07, "BEEF-vdW": -1.38}, {"member": "R–PO(OH)₂ → RPO₃* + H₂", "rev-vdW-DF2": -3.75, "r²SCAN+rVV10": -3.97, "optB88-vdW": -4.01, "BEEF-vdW": -3.19}, {"member": "R–PO(OH)₂ → RPO₃H* + ½ H₂", "rev-vdW-DF2": -3.21, "r²SCAN+rVV10": -3.46, "optB88-vdW": -3.43, "BEEF-vdW": -2.54}, {"member": "R–SH → RS* + ½ H₂", "rev-vdW-DF2": -2.7, "r²SCAN+rVV10": -2.89, "optB88-vdW": -2.74, "BEEF-vdW": -2.29}, {"member": "R–SO₃H → RSO₃* + ½ H₂", "rev-vdW-DF2": -2.84, "r²SCAN+rVV10": -3.1, "optB88-vdW": -3.06, "BEEF-vdW": -2.29}], "agreement": {"margin": 0.1, "all methods": {"on_each_member's_sign": {"agree": 8, "disagree": 0}, "on_each_pair's_order": {"agree": 25, "disagree": 1, "too_close_to_tell": 2}}, "r²SCAN+rVV10 against rev-vdW-DF2": {"on_each_member's_sign": {"agree": 8, "disagree": 0}, "on_each_pair's_order": {"agree": 28, "disagree": 0}, "mean_difference": -0.225, "mean_absolute_difference_as_percent_of_the_mean_size": 7.9, "mean_absolute_difference_in_changes_between_members_as_percent_of_their_mean_size": 7.2}, "optB88-vdW against rev-vdW-DF2": {"on_each_member's_sign": {"agree": 8, "disagree": 0}, "on_each_pair's_order": {"agree": 26, "disagree": 1, "too_close_to_tell": 1}, "mean_difference": -0.0975, "mean_absolute_difference_as_percent_of_the_mean_size": 5.0, "mean_absolute_difference_in_changes_between_members_as_percent_of_their_mean_size": 18.7}, "BEEF-vdW against rev-vdW-DF2": {"on_each_member's_sign": {"agree": 8, "disagree": 0}, "on_each_pair's_order": {"agree": 27, "disagree": 0, "too_close_to_tell": 1}, "mean_difference": 0.564, "mean_absolute_difference_as_percent_of_the_mean_size": 19.7, "mean_absolute_difference_in_changes_between_members_as_percent_of_their_mean_size": 14.4}}}, {"quantity": "the change of work function, in eV", "methods_and_checks": ["Plane-wave PAW DFT in VASP 6.6.1, at 0 K with no vibrations. rev-vdW-DF2 relaxed the structures, and r²SCAN+rVV10, optB88-vdW and BEEF-vdW are single points on those. These calculations missed our marks against measured monolayers, as their changes of work function are off by 69 to 87%, mostly too negative, and their energies are unchecked. A second, harder search of 55 random layers found a packing over 0.1 eV lower for 3 of them, by up to 0.3 eV (16%). It moved their changes of work function, which depend strongly on the packing, by about 0.14 eV (12%) on average, and by up to 1.6 eV."], "members": [{"member": "R–COOH → RCOO* + ½ H₂", "rev-vdW-DF2": -2.02, "r²SCAN+rVV10": -2.18, "optB88-vdW": -1.98, "BEEF-vdW": -1.94}, {"member": "R–C≡CH → RCC* + ½ H₂", "rev-vdW-DF2": -1.06, "r²SCAN+rVV10": -1.16, "optB88-vdW": -1.01, "BEEF-vdW": -0.97}, {"member": "R–NH₂ → RNH₂*", "note": "Not every molecule has a bond to the face, going by distances. A ring has leant over, and binds the metal through its own carbons, so its values are unlike an upright layer's, which in BEEF-vdW is often the lower.", "rev-vdW-DF2": -2.47, "r²SCAN+rVV10": -2.64, "optB88-vdW": -2.45, "BEEF-vdW": -2.38}, {"member": "R–OH → RO* + ½ H₂", "note": "A ring has leant over, and binds the metal through its own carbons, so its values are unlike an upright layer's, which in BEEF-vdW is often the lower.", "rev-vdW-DF2": -1.23, "r²SCAN+rVV10": -1.3, "optB88-vdW": -1.17, "BEEF-vdW": -1.08}, {"member": "R–PO(OH)₂ → RPO₃* + H₂", "rev-vdW-DF2": -1.8, "r²SCAN+rVV10": -1.85, "optB88-vdW": -1.73, "BEEF-vdW": -1.68}, {"member": "R–PO(OH)₂ → RPO₃H* + ½ H₂", "rev-vdW-DF2": -3.1, "r²SCAN+rVV10": -3.26, "optB88-vdW": -3.06, "BEEF-vdW": -3.0}, {"member": "R–SH → RS* + ½ H₂", "rev-vdW-DF2": -2.03, "r²SCAN+rVV10": -2.15, "optB88-vdW": -1.97, "BEEF-vdW": -1.92}, {"member": "R–SO₃H → RSO₃* + ½ H₂", "rev-vdW-DF2": -3.23, "r²SCAN+rVV10": -3.45, "optB88-vdW": -3.18, "BEEF-vdW": -3.14}], "agreement": {"margin": 0.3, "all methods": {"on_each_member's_sign": {"agree": 8, "disagree": 0}, "on_each_pair's_order": {"agree": 23, "disagree": 0, "too_close_to_tell": 5}}, "r²SCAN+rVV10 against rev-vdW-DF2": {"on_each_member's_sign": {"agree": 8, "disagree": 0}, "on_each_pair's_order": {"agree": 23, "disagree": 0, "too_close_to_tell": 5}, "mean_difference": -0.131, "mean_absolute_difference_as_percent_of_the_mean_size": 6.2, "mean_absolute_difference_in_changes_between_members_as_percent_of_their_mean_size": 7.2}, "optB88-vdW against rev-vdW-DF2": {"on_each_member's_sign": {"agree": 8, "disagree": 0}, "on_each_pair's_order": {"agree": 23, "disagree": 0, "too_close_to_tell": 5}, "mean_difference": 0.0487, "mean_absolute_difference_as_percent_of_the_mean_size": 2.3, "mean_absolute_difference_in_changes_between_members_as_percent_of_their_mean_size": 1.9}, "BEEF-vdW against rev-vdW-DF2": {"on_each_member's_sign": {"agree": 8, "disagree": 0}, "on_each_pair's_order": {"agree": 23, "disagree": 0, "too_close_to_tell": 5}, "mean_difference": 0.104, "mean_absolute_difference_as_percent_of_the_mean_size": 4.9, "mean_absolute_difference_in_changes_between_members_as_percent_of_their_mean_size": 2.7}}}]}